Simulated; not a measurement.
{"material": "P6₃/mmc BaAgSb(0001) on P-3m1 Ge₂Sb₂Te₅(0001)", "family": "junctions of semiconductors and insulators", "design": {"substrate": "Ge2Sb2Te5", "film": "BaAgSb", "fit": 1}, "method": "One abrupt interface between two stoichiometric slabs in vacuum, at 0 K, with the film strained to the substrate. Indices are on the axes of each space group's standard setting. Each crystal was relaxed beforehand in r²SCAN+rVV10 in VASP. The learned potential PET-MAD ranked its faces and endings, and with D3 chose the arrangement, and but for magnetic metals and some other magnets set the film's thinning and inner displacements and each slab's far face, which DFT holds as they are. r²SCAN+rVV10 in our DFT code (PAW, 480 eV, dipole correction) relaxed up to 6 Å on each side of the interface, and the same atoms of each slab alone, for up to three pairs of endings. The values are those of the pair with the highest work of separation less the cost of its two cuts, which is the potential's less what the bare slabs gain in DFT. Band edges are those of the unstrained bulk crystals in HSE06, plus any spin–orbit shift from r²SCAN in VASP, lined up by the atoms' potentials in each slab's middle, and followed to the interface along any field there.", "check_against_measurements": {"summary": "The valence offsets were compared with published measurements on 103 pairs, whatever face was measured, and the conduction offsets on 40, many of them derived from measured gaps. They were 0.91 and 0.93 eV off (root mean square). Half of the valence offsets were within 0.38 eV, but 19 missed by over 1 eV, and the worst by 3.9 eV. Sorted afterwards, those with a face that is said to be made neutral by a partly filled plane, or with a warning of a field, did no better than predicting no change, and those with a gap of over 6 eV were about 1.2 eV off. The work and the dipole are unchecked. About a fifth of the library was added after this comparison: most of its magnets, ordered alloys and semimetals, every crystal of over 24 atoms, and those with Pr, Nd or a noble gas.", "properties": {"valence offset": {"bar": "missed, with a mean error in a change of 0.92 eV, against a bar of 0.35 and 1.76 for predicting no change", "least_change_taken_as_resolved": "0.95 eV"}, "conduction offset": {"bar": "missed, with a mean error in a change of 0.70 eV, against a bar of 0.35 and 1.42 for predicting no change", "least_change_taken_as_resolved": "0.95 eV"}}}, "warnings": ["Spin–orbit coupling may close or invert Ge₂Sb₂Te₅'s gap, which these edges don't allow for, so they may be out by a few tenths of an eV.", "Ge₂Sb₂Te₅ is a small ordered cell, which stands for a crystal whose mixed atoms are usually disordered. Its gap and band edges may differ from a random one's by a few tenths of an eV.", "Nothing tests how far the two crystals would react in time, or whether this interface could be grown. Other faces, endings or oxygen contents can give very different values."], "caution": "Some of these results are doubtful; see the notes after them.", "substrate": {"formula": "Ge2Sb2Te5", "space_group": "P-3m1", "lattice_lengths_A": [4.243, 4.243, 17.33], "face": "(0001)", "cells_in_the_ending": 1, "outer_planes_before_relaxing": "Te, Sb at 1.7 Å", "on_the_relaxed_bare_face": "each element's outermost atom lies at a depth of 0.0 Å for Te, 1.7 Å for Sb and 5.4 Å for Ge", "hse06_gap_eV": 0.33, "r2scan_rvv10_gap_without_spin_orbit_coupling_eV": 0.37, "spin_orbit_coupling_included": true, "bare_ionisation_energy_eV": 4.68, "bare_electron_affinity_eV": 4.35}, "film": {"formula": "BaAgSb", "space_group": "P6_3/mmc", "lattice_lengths_A": [4.844, 4.844, 9.208], "face": "(0001)", "cells_in_the_ending": 2, "outer_planes_before_relaxing": "Ba, Ag₂Sb₂ at 2.3 Å", "on_the_relaxed_bare_face": "each element's outermost atom lies at a depth of 0.0 Å for Ba, 1.7 Å for Sb and 1.8 Å for Ag", "note": "The lattice lengths are the unstrained crystal's, and the bare levels the strained film's.", "hse06_gap_eV": 0.35, "r2scan_rvv10_gap_without_spin_orbit_coupling_eV": 0.26, "spin_orbit_coupling_included": true, "bare_ionisation_energy_eV": 1.16, "bare_electron_affinity_eV": 0.81}, "fit": "6 cells of BaAgSb(0001) on 8 of Ge₂Sb₂Te₅(0001), with [01-10] along [11-20], in 124.7 Å² and 234 atoms; the film is strained by +1.1% and +1.1% in the plane and −0.9% along its normal", "values": {"valence_offset_eV": 0.97, "conduction_offset_eV": 0.99, "work_of_separation_J_per_m2": 0.49, "shortest_distance_across_A": 3.31, "interface_dipole_eV": -2.55, "alignment": "a broken gap (type III), with the lower conduction edge in Ge₂Sb₂Te₅ and the higher valence edge in BaAgSb"}, "standard_errors": {"valence_offset_eV": 0.2, "conduction_offset_eV": 0.2, "interface_dipole_eV": 0.2}, "definitions": {"valence_offset_eV": "The film's valence edge less the substrate's.", "conduction_offset_eV": "The film's conduction edge less the substrate's.", "work_of_separation_J_per_m2": "The energy to part the interface into two relaxed slabs, with the film still strained.", "shortest_distance_across_A": "The shortest distance between an atom of the substrate and one of the film.", "interface_dipole_eV": "How far joining raises the film's levels against the substrate's, from where a common vacuum level puts them.", "standard_errors": "Rough allowances for tied endings, a field in a slab, charge in r²SCAN's bands or a semimetal's gap on the k-mesh. They aren't statistical, and leave out the method's own error."}, "search": ["the learned potential PET-MAD, with D3's dispersion, relaxed 32 placings, and has a work of separation of 0.61 J/m² for this one", "Ge₂Sb₂Te₅ ends, before relaxing and in one cell of its face, in Te, Sb at 1.7 Å", "BaAgSb(0001) is made neutral by a partly filled outer plane, and ends, before relaxing and in 2 cells of its face, in Ba, Ag₂Sb₂ at 2.3 Å"], "other_endings": [], "bonding": "shortest distance across 3.31 Å (Ba–Te, the film's atom first); contacts within 1.17 times their covalent radii and 0.7 Å of both atoms' shortest: Ba–Te 5.6 per nm² at 3.31–3.78 Å", "structure": {"cell_A": [[8.487, 0.0, 0.0], [0.0, 14.699, 0.0], [0.0, 0.0, 71.68]], "symbols": "Te Sb Te Ge Te Ge Te Sb Te Te Sb Te Ge Te Ge Te Sb Te Te Sb Te Ge Te Ge Te Sb Te Te Sb Te Ge Te Ge Te Sb Te Te Sb Te Ge Te Ge Te Sb Te Te Sb Te Ge Te Ge Te Sb Te Te Sb Te Ge Te Ge Te Sb Te Te Sb Te Ge Te Ge Te Sb Te Te Sb Te Ge Te Ge Te Sb Te Te Sb Te Ge Te Ge Te Sb Te Te Sb Te Ge Te Ge Te Sb Te Te Sb Te Ge Te Ge Te Sb Te Te Sb Te Ge Te Ge Te Sb Te Te Sb Te Ge Te Ge Te Sb Te Te Sb Te Ge Te Ge Te Sb Te Te Sb Te Ge Te Ge Te Sb Te Ba Ag Sb Ag Sb Ba Ba Ag Sb Ag Sb Ba Ba Ag Sb Ag Sb Ba Ba Ag Sb Ag Sb Ba Ba Ag Sb Ag Sb Ba Ba Ag Sb Ag Sb Ba Ba Ag Sb Ag Sb Ba Ba Ag Sb Ag Sb Ba Ba Ag Sb Ag Sb Ba Ba Ag Sb Ag Sb Ba Ba Ag Sb Ag Sb Ba Ba Ag Sb Ag Sb Ba Ba Ag Sb Ag Sb Ba Ba Ag Sb Ag Sb Ba Ba Ag Sb Ag Sb Ba", "substrate_atoms": 144, "positions_from_the_learned_potential_A": [[2.12, 1.23, 7.55], [0.01, 0.0, 9.26], [0.0, 2.45, 11.27], [2.12, 1.22, 12.93], [0.0, 0.0, 14.65], [8.49, 2.45, 16.37], [2.12, 1.22, 18.03], [0.0, 0.0, 20.06], [8.49, 2.45, 21.76], [2.12, 1.22, 24.87], [0.0, 0.0, 26.57], [8.49, 2.45, 28.6], [2.12, 1.22, 30.26], [0.0, 0.0, 31.98], [8.49, 2.45, 33.7], [2.1, 1.24, 35.41], [0.02, 0.1, 37.38], [8.48, 2.48, 39.16], [6.37, 1.23, 7.55], [4.25, 0.0, 9.26], [4.25, 2.45, 11.27], [6.36, 1.22, 12.93], [4.24, 0.0, 14.65], [4.24, 2.45, 16.37], [6.36, 1.22, 18.03], [4.24, 0.0, 20.06], [4.24, 2.45, 21.76], [6.36, 1.22, 24.87], [4.24, 0.0, 26.57], [4.24, 2.45, 28.6], [6.36, 1.22, 30.26], [4.24, 0.0, 31.98], [4.24, 2.45, 33.7], [6.39, 1.22, 35.42], [4.24, 14.57, 37.3], [4.21, 2.4, 38.81], [4.25, 4.9, 7.55], [2.13, 3.68, 9.26], [2.12, 6.13, 11.27], [4.24, 4.9, 12.93], [2.12, 3.67, 14.65], [2.12, 6.12, 16.37], [4.24, 4.9, 18.03], [2.12, 3.67, 20.06], [2.12, 6.12, 21.76], [4.24, 4.9, 24.87], [2.12, 3.67, 26.57], [2.12, 6.12, 28.6], [4.24, 4.9, 30.26], [2.12, 3.67, 31.98], [2.12, 6.12, 33.7], [4.24, 4.93, 35.42], [2.03, 3.7, 37.32], [2.13, 6.13, 39.17], [2.12, 8.58, 7.55], [0.01, 7.35, 9.26], [0.0, 9.8, 11.27], [2.12, 8.57, 12.93], [8.49, 7.35, 14.65], [8.49, 9.8, 16.37], [2.12, 8.57, 18.03], [8.49, 7.35, 20.06], [8.49, 9.8, 21.76], [2.12, 8.57, 24.87], [8.49, 7.35, 26.57], [8.49, 9.8, 28.6], [2.12, 8.57, 30.26], [8.49, 7.35, 31.98], [8.49, 9.8, 33.7], [2.11, 8.56, 35.44], [0.02, 7.41, 37.43], [8.48, 9.82, 39.16], [0.0, 4.9, 7.55], [6.37, 3.68, 9.26], [6.37, 6.13, 11.27], [0.0, 4.9, 12.93], [6.36, 3.67, 14.65], [6.36, 6.12, 16.37], [0.0, 4.9, 18.03], [6.36, 3.67, 20.06], [6.36, 6.12, 21.76], [0.0, 4.9, 24.87], [6.36, 3.67, 26.57], [6.36, 6.12, 28.6], [0.0, 4.9, 30.26], [6.36, 3.67, 31.98], [6.36, 6.12, 33.7], [8.48, 4.93, 35.37], [6.43, 3.67, 37.32], [6.36, 6.07, 39.16], [6.37, 8.58, 7.55], [4.25, 7.35, 9.26], [4.25, 9.8, 11.27], [6.36, 8.57, 12.93], [4.24, 7.35, 14.65], [4.24, 9.8, 16.37], [6.36, 8.57, 18.03], [4.24, 7.35, 20.06], [4.24, 9.8, 21.76], [6.36, 8.57, 24.87], [4.24, 7.35, 26.57], [4.24, 9.8, 28.6], [6.36, 8.57, 30.26], [4.24, 7.35, 31.98], [4.24, 9.8, 33.7], [6.38, 8.57, 35.43], [4.24, 7.28, 37.39], [4.26, 9.86, 39.15], [4.25, 12.25, 7.55], [2.13, 11.03, 9.26], [2.12, 13.48, 11.27], [4.24, 12.25, 12.93], [2.12, 11.02, 14.65], [2.12, 13.47, 16.37], [4.24, 12.25, 18.03], [2.12, 11.02, 20.06], [2.12, 13.47, 21.76], [4.24, 12.25, 24.87], [2.12, 11.02, 26.57], [2.12, 13.47, 28.6], [4.24, 12.25, 30.26], [2.12, 11.02, 31.98], [2.12, 13.47, 33.7], [4.24, 12.21, 35.37], [2.07, 11.04, 37.41], [2.14, 13.48, 39.14], [0.0, 12.25, 7.55], [6.37, 11.03, 9.26], [6.37, 13.48, 11.27], [8.49, 12.25, 12.93], [6.36, 11.02, 14.65], [6.36, 13.47, 16.37], [8.49, 12.25, 18.03], [6.36, 11.02, 20.06], [6.36, 13.47, 21.76], [8.49, 12.25, 24.87], [6.36, 11.02, 26.57], [6.36, 13.47, 28.6], [8.49, 12.25, 30.26], [6.36, 11.02, 31.98], [6.36, 13.47, 33.7], [0.01, 12.25, 35.43], [6.4, 11.01, 37.38], [6.38, 13.52, 39.1], [0.28, 0.19, 64.13], [1.63, 2.64, 62.08], [2.97, 5.09, 62.15], [5.74, 0.18, 62.32], [7.23, 2.63, 62.37], [0.13, 0.18, 59.93], [4.42, 2.64, 60.0], [2.98, 5.08, 57.67], [1.57, 2.63, 57.67], [7.22, 2.63, 57.67], [5.81, 0.18, 57.67], [0.15, 0.18, 55.39], [4.4, 2.63, 55.39], [1.57, 2.63, 53.11], [2.98, 5.08, 53.11], [5.81, 0.18, 53.11], [7.22, 2.63, 53.11], [0.15, 0.18, 50.83], [4.4, 2.63, 50.83], [2.98, 5.08, 48.54], [1.57, 2.63, 48.54], [7.22, 2.63, 48.54], [5.81, 0.18, 48.54], [0.18, 0.16, 46.15], [4.37, 2.63, 46.25], [1.52, 2.63, 43.9], [2.98, 5.1, 43.97], [5.86, 0.16, 44.05], [7.23, 2.64, 44.14], [4.53, 2.68, 42.07], [0.28, 5.09, 64.13], [1.63, 7.54, 62.08], [2.97, 9.99, 62.15], [5.74, 5.08, 62.32], [7.23, 7.53, 62.37], [0.13, 5.08, 59.93], [4.42, 7.54, 60.0], [2.98, 9.98, 57.67], [1.57, 7.53, 57.67], [7.22, 7.53, 57.67], [5.81, 5.08, 57.67], [0.15, 5.08, 55.39], [4.4, 7.53, 55.39], [1.57, 7.53, 53.11], [2.98, 9.98, 53.11], [5.81, 5.08, 53.11], [7.22, 7.53, 53.11], [0.15, 5.08, 50.83], [4.4, 7.53, 50.83], [2.98, 9.98, 48.54], [1.57, 7.53, 48.54], [7.22, 7.53, 48.54], [5.81, 5.08, 48.54], [0.18, 5.11, 46.17], [4.37, 7.55, 46.21], [1.49, 7.54, 43.85], [2.98, 9.98, 43.92], [5.86, 5.11, 44.09], [7.2, 7.55, 44.02], [4.4, 7.5, 41.77], [0.28, 9.99, 64.13], [1.63, 12.44, 62.08], [2.97, 0.19, 62.15], [5.74, 9.98, 62.32], [7.23, 12.43, 62.37], [0.13, 9.98, 59.93], [4.42, 12.44, 60.0], [2.98, 0.18, 57.67], [1.57, 12.43, 57.67], [7.22, 12.43, 57.67], [5.81, 9.98, 57.67], [0.15, 9.98, 55.39], [4.4, 12.43, 55.39], [1.57, 12.43, 53.11], [2.98, 0.18, 53.11], [5.81, 9.98, 53.11], [7.22, 12.43, 53.11], [0.15, 9.98, 50.83], [4.4, 12.43, 50.83], [2.98, 0.18, 48.54], [1.57, 12.43, 48.54], [7.22, 12.43, 48.54], [5.81, 9.98, 48.54], [0.17, 9.99, 46.13], [4.37, 12.42, 46.2], [1.49, 12.42, 43.82], [2.99, 0.17, 43.93], [5.84, 9.98, 43.98], [7.2, 12.42, 44.02], [4.4, 12.39, 41.77]], "relaxed_positions_A": [[2.12, 1.23, 7.55], [0.01, 0.0, 9.26], [0.0, 2.45, 11.27], [2.12, 1.22, 12.93], [0.0, 0.0, 14.65], [8.49, 2.45, 16.37], [2.12, 1.22, 18.03], [0.0, 0.0, 20.06], [8.49, 2.45, 21.76], [2.12, 1.22, 24.87], [0.0, 0.0, 26.57], [8.49, 2.45, 28.6], [2.12, 1.22, 30.26], [0.0, 0.0, 31.98], [8.49, 2.45, 33.7], [2.12, 1.23, 35.4], [0.01, 0.1, 37.35], [8.48, 2.46, 39.14], [6.37, 1.23, 7.55], [4.25, 0.0, 9.26], [4.25, 2.45, 11.27], [6.36, 1.22, 12.93], [4.24, 0.0, 14.65], [4.24, 2.45, 16.37], [6.36, 1.22, 18.03], [4.24, 0.0, 20.06], [4.24, 2.45, 21.76], [6.36, 1.22, 24.87], [4.24, 0.0, 26.57], [4.24, 2.45, 28.6], [6.36, 1.22, 30.26], [4.24, 0.0, 31.98], [4.24, 2.45, 33.7], [6.37, 1.21, 35.4], [4.25, 14.58, 37.3], [4.21, 2.39, 38.83], [4.25, 4.9, 7.55], [2.13, 3.68, 9.26], [2.12, 6.13, 11.27], [4.24, 4.9, 12.93], [2.12, 3.67, 14.65], [2.12, 6.12, 16.37], [4.24, 4.9, 18.03], [2.12, 3.67, 20.06], [2.12, 6.12, 21.76], [4.24, 4.9, 24.87], [2.12, 3.67, 26.57], [2.12, 6.12, 28.6], [4.24, 4.9, 30.26], [2.12, 3.67, 31.98], [2.12, 6.12, 33.7], [4.24, 4.91, 35.41], [2.04, 3.71, 37.31], [2.14, 6.1, 39.16], [2.12, 8.58, 7.55], [0.01, 7.35, 9.26], [0.0, 9.8, 11.27], [2.12, 8.57, 12.93], [8.49, 7.35, 14.65], [8.49, 9.8, 16.37], [2.12, 8.57, 18.03], [8.49, 7.35, 20.06], [8.49, 9.8, 21.76], [2.12, 8.57, 24.87], [8.49, 7.35, 26.57], [8.49, 9.8, 28.6], [2.12, 8.57, 30.26], [8.49, 7.35, 31.98], [8.49, 9.8, 33.7], [2.12, 8.55, 35.43], [0.03, 7.43, 37.43], [8.49, 9.8, 39.17], [0.0, 4.9, 7.55], [6.37, 3.68, 9.26], [6.37, 6.13, 11.27], [0.0, 4.9, 12.93], [6.36, 3.67, 14.65], [6.36, 6.12, 16.37], [0.0, 4.9, 18.03], [6.36, 3.67, 20.06], [6.36, 6.12, 21.76], [0.0, 4.9, 24.87], [6.36, 3.67, 26.57], [6.36, 6.12, 28.6], [0.0, 4.9, 30.26], [6.36, 3.67, 31.98], [6.36, 6.12, 33.7], [8.48, 4.92, 35.37], [6.42, 3.68, 37.31], [6.37, 6.06, 39.15], [6.37, 8.58, 7.55], [4.25, 7.35, 9.26], [4.25, 9.8, 11.27], [6.36, 8.57, 12.93], [4.24, 7.35, 14.65], [4.24, 9.8, 16.37], [6.36, 8.57, 18.03], [4.24, 7.35, 20.06], [4.24, 9.8, 21.76], [6.36, 8.57, 24.87], [4.24, 7.35, 26.57], [4.24, 9.8, 28.6], [6.36, 8.57, 30.26], [4.24, 7.35, 31.98], [4.24, 9.8, 33.7], [6.38, 8.57, 35.43], [4.25, 7.27, 37.39], [4.26, 9.84, 39.15], [4.25, 12.25, 7.55], [2.13, 11.03, 9.26], [2.12, 13.48, 11.27], [4.24, 12.25, 12.93], [2.12, 11.02, 14.65], [2.12, 13.47, 16.37], [4.24, 12.25, 18.03], [2.12, 11.02, 20.06], [2.12, 13.47, 21.76], [4.24, 12.25, 24.87], [2.12, 11.02, 26.57], [2.12, 13.47, 28.6], [4.24, 12.25, 30.26], [2.12, 11.02, 31.98], [2.12, 13.47, 33.7], [4.25, 12.19, 35.38], [2.08, 11.05, 37.41], [2.12, 13.48, 39.13], [0.0, 12.25, 7.55], [6.37, 11.03, 9.26], [6.37, 13.48, 11.27], [8.49, 12.25, 12.93], [6.36, 11.02, 14.65], [6.36, 13.47, 16.37], [8.49, 12.25, 18.03], [6.36, 11.02, 20.06], [6.36, 13.47, 21.76], [8.49, 12.25, 24.87], [6.36, 11.02, 26.57], [6.36, 13.47, 28.6], [8.49, 12.25, 30.26], [6.36, 11.02, 31.98], [6.36, 13.47, 33.7], [0.01, 12.24, 35.42], [6.41, 11.02, 37.4], [6.4, 13.51, 39.09], [0.27, 0.18, 64.11], [1.62, 2.63, 62.06], [2.96, 5.08, 62.13], [5.72, 0.18, 62.3], [7.22, 2.63, 62.35], [0.11, 0.18, 59.91], [4.41, 2.63, 59.98], [2.97, 5.08, 57.65], [1.55, 2.63, 57.65], [7.21, 2.63, 57.65], [5.8, 0.18, 57.65], [0.14, 0.18, 55.37], [4.38, 2.63, 55.37], [1.55, 2.63, 53.09], [2.97, 5.08, 53.09], [5.8, 0.18, 53.09], [7.21, 2.63, 53.09], [0.14, 0.18, 50.8], [4.38, 2.63, 50.8], [2.97, 5.08, 48.52], [1.55, 2.63, 48.52], [7.21, 2.63, 48.52], [5.8, 0.18, 48.52], [0.17, 0.15, 46.18], [4.36, 2.62, 46.29], [1.52, 2.63, 43.88], [2.96, 5.1, 43.94], [5.83, 0.16, 44.04], [7.25, 2.63, 44.11], [4.53, 2.67, 42.11], [0.27, 5.08, 64.11], [1.62, 7.53, 62.06], [2.96, 9.98, 62.13], [5.72, 5.08, 62.3], [7.22, 7.53, 62.35], [0.11, 5.08, 59.91], [4.41, 7.53, 59.98], [2.97, 9.98, 57.65], [1.55, 7.53, 57.65], [7.21, 7.53, 57.65], [5.8, 5.08, 57.65], [0.14, 5.08, 55.37], [4.38, 7.53, 55.37], [1.55, 7.53, 53.09], [2.97, 9.98, 53.09], [5.8, 5.08, 53.09], [7.21, 7.53, 53.09], [0.14, 5.08, 50.8], [4.38, 7.53, 50.8], [2.97, 9.98, 48.52], [1.55, 7.53, 48.52], [7.21, 7.53, 48.52], [5.8, 5.08, 48.52], [0.17, 5.1, 46.19], [4.37, 7.55, 46.25], [1.49, 7.53, 43.83], [2.95, 9.97, 43.88], [5.83, 5.1, 44.08], [7.21, 7.54, 43.95], [4.41, 7.5, 41.85], [0.27, 9.98, 64.11], [1.62, 12.43, 62.06], [2.96, 0.18, 62.13], [5.72, 9.98, 62.3], [7.22, 12.43, 62.35], [0.11, 9.98, 59.91], [4.41, 12.43, 59.98], [2.97, 0.18, 57.65], [1.55, 12.43, 57.65], [7.21, 12.43, 57.65], [5.8, 9.98, 57.65], [0.14, 9.98, 55.37], [4.38, 12.43, 55.37], [1.55, 12.43, 53.09], [2.97, 0.18, 53.09], [5.8, 9.98, 53.09], [7.21, 12.43, 53.09], [0.14, 9.98, 50.8], [4.38, 12.43, 50.8], [2.97, 0.18, 48.52], [1.55, 12.43, 48.52], [7.21, 12.43, 48.52], [5.8, 9.98, 48.52], [0.15, 9.98, 46.16], [4.37, 12.42, 46.24], [1.49, 12.42, 43.81], [2.97, 0.16, 43.89], [5.8, 9.97, 43.98], [7.2, 12.41, 43.95], [4.4, 12.39, 41.82]], "largest_force_eV_per_A": 0.027}, "notes_on_the_results": {"warnings": ["BaAgSb's bare levels, and so the dipole, are those of its partly filled plane, and may be far from a real surface's. So may the line-up, where the crystals hardly bond.", "In r²SCAN's narrower gaps the two crystals' bands overlap, so charge that passes between them may make the offsets too small."]}, "run_times": ["structure search with the learned potential PET-MAD and D3 (234 atoms): 241 s on 16 vCPUs (AMD EPYC).", "r²SCAN+rVV10 potentials and edges of a bulk crystal in our DFT code, 2 runs (6 to 9 atoms): 6 to 9 s each on 16 vCPUs (AMD EPYC).", "HSE06 band edges of a bulk crystal in our DFT code, 2 runs (6 to 9 atoms): 11 to 17 s each on 16 vCPUs (AMD EPYC).", "r²SCAN+rVV10 relaxation of a slab in our DFT code (234 atoms): 1,454 s on 60 vCPUs (Intel Xeon).", "r²SCAN+rVV10 single point of a slab in our DFT code (234 atoms): 734 s on 60 vCPUs (AMD EPYC).", "r²SCAN+rVV10 relaxation of a slab in our DFT code, 2 runs (90 to 144 atoms): 121 to 261 s each on 16 vCPUs (AMD EPYC).", "r²SCAN+rVV10 single point of a slab in our DFT code, 2 runs (90 to 144 atoms): 159 to 499 s each on 16 vCPUs (AMD EPYC, Intel Xeon).", "r²SCAN+rVV10 relaxation of a slab in our DFT code, with no result as it stopped with an error, 2 runs: 736 to 892 s each on 16 vCPUs (AMD EPYC, Intel Xeon)."]}